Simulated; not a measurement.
{"formula": "Y3InS", "space_group": "Cmcm", "property": "magnetic ground state among collinear orders", "method": {"name": "r²SCAN+rVV10", "program": "dft", "known_error": "On metals with no moment on V to Ni or in an f shell in our tests, it told rightly whether a magnet has a net moment or is an antiferromagnet in 4 of 7, gave moments to 7 of 18 that have no magnetic order, and made weak magnets' moments several times too large. Its competing phases and elements may have used one too. Put on one zero, their energies agreed within 0.13 meV per atom in nine of ten, but about one magnetic run in fifty ended in another state."}, "notes": ["The moments are spins alone, and a site's is that within a sphere whose radius is about 0.4 of its atom's shortest bond.", "A label such as Y2 counts that element's sites, in the structure's order."], "caution": "Some of these results are doubtful; see the notes after them.", "structure": {"cell": {"a": 3.929, "b": 12.971, "c": 10.291}, "sites": [["Y", "4c", 0, 0.0542, 0.25], ["Y", "8f", 0, 0.3614, 0.0504], ["In", "4c", 0, 0.7474, 0.25], ["S", "4a", 0, 0, 0]], "relaxed_in": "r²SCAN+rVV10", "starting_structure": "a guess, made by putting other elements into another crystal's structure, and relaxing or resizing it with learned potentials"}, "values": {"magnetic_order": "antiferromagnetic", "kind_of_order_is_decided_in_this_method": true, "net_moment_μB_per_formula_unit": 0.0, "site_moments_μB": {"Y2": [0.12, -0.12], "In": [0.05, -0.05]}, "list_of_orders": [{"order": "the ground state's order", "energy_meV_per_magnetic_atom": -7.9}, {"order": "parallel spins", "energy_meV_per_magnetic_atom": 0}, {"order": "no moments", "energy_meV_per_magnetic_atom": 2.5}]}, "ground_state": {"method": "r²SCAN+rVV10", "program": "dft", "energy_above_hull_meV_per_atom": 0}, "notes_on_the_results": {"notes": ["By their coarse meshes of k-points, the list's energies can be several meV off.", "Learned potentials relaxed some other structures of this formula and put them higher, and DFT didn't calculate them, so one may still be lower.", "Spins are parallel out to 3.64 Å, and opposed in all of the Y2–Y2 pairs at 3.74 Å and in none at 3.93 Å. The spins form (010) layers 2.9 to 3.6 Å apart, two up and two down. The pairs that S bridges at over 140° are Y–S–Y at 5.43 Å (180°), all opposed. Only some starts reach its moments, and DFT often gives such a metal moments that the real one lacks, so this one's may not be real.", "This is the lowest state found from seven collinear starts. The list's distances and energies, per magnetic atom, are from rougher runs with fewer k-points, on the structure relaxed from parallel spins. With the two compared states relaxed and with the full k-points, this state lies 8.3 meV per magnetic atom below parallel spins. The atoms that count as magnetic here are 2/3 of the Y."]}}